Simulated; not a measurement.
{"formula": "NbBr2F2", "space_group": "Immm", "property": "effective masses", "method": {"name": "r²SCAN+rVV10 without spin–orbit coupling or phonons, as the bare bands' conductivity masses, averaged over each edge's carriers at 300 K", "program": "The DFT code and BoltzTraP2 26.3.1"}, "notes": ["A carrier's mass is the harmonic mean over directions.", "The distance to the next band is the least at one k-point, among the states within 0.1 eV of the edge.", "Values are capped at 50 mₑ. A heavier mass is only rough, and the interpolation's noise can make it far too light.", "Coordinates of k are in the reciprocal axes of the conventional cell.", "The remaining notes are on the crystal's structure and ground state.", "The gap of a halide in r²SCAN+rVV10 is typically 25 to 35% too narrow, by our tests."], "caution": "Some of these results are doubtful; see the notes after them.", "structure": {"cell": {"a": 6.989, "b": 7.748, "c": 7.855}, "sites": [["Nb", "4e", 0.2148, 0, 0], ["Br", "4i", 0, 0, 0.2644], ["Br", "4j", 0.5, 0, 0.2254], ["F", "8n", 0.2254, 0.2418, 0]], "relaxed_in": "r²SCAN+rVV10", "starting_structure": "a guess, made by putting other elements into another crystal's structure, and relaxing or resizing it with learned potentials"}, "values": {"electron_mass_mₑ": 4.5, "electron_masses_by_direction_mₑ": {"along c": 3.2, "along b": 5.2, "along a": 6.1}, "electron_density_of_states_mass_mₑ": 6.0, "effective_density_of_conduction_states_at_300_K_per_cm3": 3.7e+20, "conduction_bottom_at": "Γ", "distance_to_the_next_conduction_band_eV": 0.21, "hole_mass_mₑ": 4.9, "hole_masses_by_direction_mₑ": {"along c": 2.7, "along a": 4.2, "along b": "over 50"}, "hole_density_of_states_mass_mₑ": 10, "effective_density_of_valence_states_at_300_K_per_cm3": 8.4e+20, "valence_top_at": "zone-boundary point k = (0, 0.5, 0.5)", "distance_to_the_next_valence_band_eV": 0.98}, "ground_state": {"method": "r²SCAN+rVV10", "program": "dft", "energy_above_hull_meV_per_atom": 0, "magnetic_order": "none"}, "notes_on_the_results": {"notes": ["Holes, whose edge lies at the zone-boundary point k = (0, 0.5, 0.5): 2.66 mₑ along c, 4.17 along a and 1300 along b, with a harmonic mean of 4.87. Their density-of-states mass, with all bands and valleys, is 10.4 mₑ. At the edge's own wavevector, the next band lies 1.52 eV lower. Among the states within 0.1 eV of the edge, that vertical distance falls to about 0.98 eV.", "The remaining notes are on the crystal's structure and ground state.", "Learned potentials relaxed some other structures of this formula and put them higher, and DFT didn't calculate them, so one may still be lower."], "on_the_method": {"known_error": "We have no test on bands as narrow as its electrons' and holes', whose masses depend strongly on the functional, and whose real carriers often hop as small polarons."}}, "run_times": {"this_property": ["r²SCAN+rVV10 single point with band energies, 3 runs (10 atoms, 45 k-points): from 13 s (bands at 2 k-points) to 17 s (bands at 51 k-points) on 4 vCPUs (Intel Xeon), summing to 46 s.", "r²SCAN+rVV10 single point with band energies, 3 runs (10 atoms, 45 k-points): from 9 s (bands at 283 k-points) to 17 s (bands at 320 k-points) on 16 vCPUs, summing to 40 s.", "BoltzTraP2, band interpolation and Boltzmann transport (10 atoms, 3 bands, 315 irreducible k-points): 4 s on 4 vCPUs (AMD EPYC).", "Together these used 14 vCPU-minutes."]}}